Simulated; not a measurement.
{"property": "how strain changes a point defect's energies", "host": "silicon", "formula": "Si", "defect": "Pt on a site of Si paired with Te on a site of Si", "symbol": "Pt_Si–Te_Si", "method": "Plane-wave PAW DFT, in a supercell of 256 sites with one k-point away from Γ, Gaussian smearing of 0.01 eV and no symmetry, at 0 K and without vibrations, dispersion or spin–orbit coupling. Each charge starts from its own lowest site, structure and spin, which a search of many sites, rebonded shapes and random moves had found in r²SCAN and HSE06, without strain and with an older build. Other low shapes or spins were tried again here, and any that came lower was taken. HSE06 relaxed the atoms to 0.005 eV/Å without strain, and to 0.01 at each strain of the series. DD-r²SCAN and r²SCAN each moved the atoms again, without strain. Each method has its own lattice and elastic constants, and its cutoff's middle is 390 eV in HSE06, 570 eV in DD-r²SCAN and 570 eV in r²SCAN. DD-r²SCAN is a dielectric-dependent global hybrid on r²SCAN, whose 8.5% of exact exchange is the inverse of r²SCAN's optical permittivity. G₀W₀ gives only the slope of the host's gap, on r²SCAN's orbitals and lattice and among 6×6×6 k-points, and warned that its gap or screening isn't converged. Each relaxed cell was searched for lower electronic states, with an open shell's net spin held. A strained one starts from the unstrained structure and magnetic order, so another form may come lower under strain. Dipoles come from the stress less the perfect supercell's, averaged over the defect's own symmetry. Charged formation energies have Kumagai and Oba's correction, with r²SCAN's static permittivity and its slope in the strain. Their dipoles take the band edge's own slope, in place of the program's estimated offset.", "known_error": "Against measurements, and as a share of their mean size, HSE06 missed the volumes of 12 dopants in Si, Ge, GaAs and diamond by 20% on average, the pressure shifts of 16 levels in Si, Ge, GaAs and InP by 19%, and the traceless dipoles of 6 defects in Si and diamond by 26%, with every clear sign right. Most of those levels' shifts are largely the band's own. No other host was checked, and so no oxide or nitride.", "definitions": "Strain and stress are positive in tension. The conventional cell's a lies along x and its b in the plane of x and y, and tensors are listed as xx, yy, zz, yz, xz and xy. The elastic dipole is minus the formation energy's slope in the strain, with the atoms' chemical potentials fixed. The relaxation volume is that energy's slope in the pressure, where 1 Å³ is 6.24 meV/GPa. It's the crystal's change of volume at a fixed number of sites. An atom's listed neighbours are only its nearest, and may leave out bonds that are over about a tenth longer. A charged defect's values depend on where its electrons go, and have the Fermi level tied to the valence band's top unless they name the conduction band. Where a strain splits either edge, dipoles and slopes take its mean, while the series takes the highest valence state and the lowest conduction one. Under biaxial strain the crystal is a film on the named plane with a free face, and under uniaxial stress a bar along the named direction with free sides, both by linear elasticity. Slopes are for the printed orientation under each equivalent plane or direction. The series takes at each sign the one that lowers the energy most, as if the defect could turn. Each charge is oriented and turned by itself, so the difference of two charges' printed slopes needn't be a level's.", "notes": ["At the charge 0: Another spin lay close in the search, so the spin is uncertain."], "host_crystal": {"space_group": "Fd-3m", "a_b_c_Å": {"HSE06": [5.439, 5.439, 5.439], "DD-r²SCAN": [5.438, 5.438, 5.438], "r²SCAN": [5.444, 5.444, 5.444]}, "volume_per_atom_Å3": {"HSE06": 20.11, "DD-r²SCAN": 20.1, "r²SCAN": 20.17}, "bulk_modulus_GPa": {"HSE06": 98, "DD-r²SCAN": 99, "r²SCAN": 97}, "elastic_constants_in_HSE06_GPa": {"C11": 169, "C12": 63, "C44": 81}, "band_gap_eV": {"HSE06": 1.14, "DD-r²SCAN": 1.13, "r²SCAN": 0.77}, "gap_under_pressure_meV_per_GPa": {"HSE06": -17.8, "DD-r²SCAN": -17.0, "r²SCAN": -17.7, "G₀W₀": -15.4}, "dipole_to_add_per_unit_charge_for_the_conduction_band_in_HSE06_eV": [-1.7, -1.7, -1.7, 0.0, 0.0, 0.0]}, "states": [{"charge": 2, "net_spin_μB": 0, "structure_in_HSE06": {"point_group_within_0.04_Å": "3m", "in_words": "One Te has 3 Si at 2.58 Å and 1 Pt at 2.60 Å, and lies 0.27 Å from a site of Si, which in the perfect crystal has 4 neighbours at a mean 2.35 Å. One Pt has 3 Si at 2.33 Å and 1 Te at 2.60 Å, and lies on a site of Si, which in the perfect crystal has 4 neighbours at a mean 2.35 Å. The host's other largest moves are Si by 0.31 Å, Si by 0.31 Å and Si by 0.31 Å.", "nearest_atoms_Å": ["Pt -0.75 0.75 0.75", "Te 0.75 -0.75 -0.75", "Si 0.45 2.17 2.17", "Si -2.17 2.17 -0.45", "Si -2.17 -0.45 2.17", "Si -0.89 -2.16 -2.16", "Si 2.16 0.89 -2.16", "Si 2.16 -2.16 0.89"]}, "Bader_charges_and_volumes_in_HSE06": "Te -0.61 e and 31.5 Å³; Pt -1.50 e and 29.2 Å³", "elastic_dipole_eV": {"HSE06": [6.8, 6.8, 6.8, 5.6, -5.6, -5.6], "DD-r²SCAN": [7.1, 7.1, 7.1, 5.6, -5.6, -5.6], "r²SCAN": [7.2, 7.2, 7.2, 5.5, -5.5, -5.5]}, "relaxation_volume_Å3": {"HSE06": 11.1, "DD-r²SCAN": 11.5, "r²SCAN": 12.0}, "relaxation_volume_with_the_Fermi_level_at_the_conduction_band_Å3": {"HSE06": 5.5, "DD-r²SCAN": 6.1, "r²SCAN": 6.3}, "slopes_of_the_formation_energy": {"meV_per_%_of_biaxial_strain": {"(0 0 1), (0 1 0), (1 0 0)": {"HSE06": -86, "DD-r²SCAN": -90, "r²SCAN": -92}}, "meV_per_%_of_strain_under_uniaxial_stress": {"[1 1 0], [1 0 1], [0 1 -1]": {"HSE06": 19, "DD-r²SCAN": 17, "r²SCAN": 15}, "[1 -1 0], [1 0 -1], [0 1 1]": {"HSE06": -99, "DD-r²SCAN": -102, "r²SCAN": -101}}}}, {"charge": 1, "net_spin_μB": 1, "structure_in_HSE06": {"point_group_within_0.04_Å": "m", "in_words": "One Pt has 3 Si at 2.31 to 2.32 Å and 1 Te at 2.59 Å, and lies on a site of Si, which in the perfect crystal has 4 neighbours at a mean 2.35 Å. One Te has 3 Si at 2.57 Å and 1 Pt at 2.59 Å, and lies 0.21 Å from a site of Si, which in the perfect crystal has 4 neighbours at a mean 2.35 Å. The largest moments, in μB, are 0.23 on Pt, 0.13 on Si and 0.12 on Si.", "nearest_atoms_Å": ["Pt -0.73 0.74 -0.77", "Te 0.73 -0.74 0.77", "Si -2.22 -0.52 -2.04", "Si -2.12 2.11 0.48", "Si 0.53 2.21 -2.04", "Si 2.16 -2.16 -0.81", "Si -0.86 -2.16 2.19", "Si 2.16 0.86 2.19"]}, "Bader_charges_and_volumes_in_HSE06": "Pt -1.61 e and 29.6 Å³; Te -0.61 e and 31.4 Å³", "elastic_dipole_eV": {"HSE06": [8.2, 8.2, 4.1, -5.4, 5.4, -1.5], "DD-r²SCAN": [8.5, 8.5, 4.4, -5.4, 5.4, -1.5], "r²SCAN": [8.5, 8.5, 4.5, -5.3, 5.3, -1.5]}, "relaxation_volume_Å3": {"HSE06": 11.2, "DD-r²SCAN": 11.5, "r²SCAN": 11.9}, "relaxation_volume_with_the_Fermi_level_at_the_conduction_band_Å3": {"HSE06": 8.3, "DD-r²SCAN": 8.8, "r²SCAN": 9.1}, "slopes_of_the_formation_energy": {"meV_per_%_of_biaxial_strain": {"(0 0 1)": {"HSE06": -134, "DD-r²SCAN": -137, "r²SCAN": -137}, "(0 1 0), (1 0 0)": {"HSE06": -62, "DD-r²SCAN": -66, "r²SCAN": -68}}, "meV_per_%_of_strain_under_uniaxial_stress": {"[1 1 0]": {"HSE06": -47, "DD-r²SCAN": -48, "r²SCAN": -48}, "[1 -1 0]": {"HSE06": -79, "DD-r²SCAN": -80, "r²SCAN": -80}, "[1 0 -1], [0 1 1]": {"HSE06": 28, "DD-r²SCAN": 26, "r²SCAN": 24}, "[1 0 1], [0 1 -1]": {"HSE06": -86, "DD-r²SCAN": -88, "r²SCAN": -88}}}}, {"charge": 0, "net_spin_μB": 0, "structure_in_HSE06": {"point_group_within_0.04_Å": "m", "in_words": "One Pt has 3 Si at 2.29 to 2.30 Å and 1 Te at 2.58 Å, and lies 0.22 Å from a site of Si, which in the perfect crystal has 4 neighbours at a mean 2.35 Å. One Te has 3 Si at 2.56 Å and 1 Pt at 2.58 Å, and lies on a site of Si, which in the perfect crystal has 4 neighbours at a mean 2.35 Å.", "nearest_atoms_Å": ["Pt 0.80 0.72 0.72", "Te -0.80 -0.72 -0.72", "Si 1.86 2.24 -0.65", "Si 1.86 -0.65 2.24", "Si -0.55 2.02 2.03", "Si 0.68 -2.19 -2.19", "Si -2.27 0.79 -2.18", "Si -2.27 -2.18 0.79"]}, "elastic_dipole_eV": {"HSE06": [1.2, 9.3, 9.3, -2.5, 5.0, 5.0], "DD-r²SCAN": [1.6, 9.5, 9.5, -2.6, 5.1, 5.1], "r²SCAN": [1.8, 9.5, 9.5, -2.5, 5.0, 5.0]}, "relaxation_volume_Å3": {"HSE06": 10.8, "DD-r²SCAN": 11.1, "r²SCAN": 11.5}, "slopes_of_the_formation_energy": {"meV_per_%_of_biaxial_strain": {"(0 0 1), (0 1 0)": {"HSE06": -36, "DD-r²SCAN": -41, "r²SCAN": -44}, "(1 0 0)": {"HSE06": -178, "DD-r²SCAN": -179, "r²SCAN": -177}}, "meV_per_%_of_strain_under_uniaxial_stress": {"[1 1 0], [1 0 1]": {"HSE06": -70, "DD-r²SCAN": -73, "r²SCAN": -74}, "[1 -1 0], [1 0 -1]": {"HSE06": 37, "DD-r²SCAN": 35, "r²SCAN": 33}, "[0 1 1]": {"HSE06": -56, "DD-r²SCAN": -56, "r²SCAN": -57}, "[0 1 -1]": {"HSE06": -110, "DD-r²SCAN": -111, "r²SCAN": -109}}}}], "levels": [{"transition": "(+2/+1)", "above_the_valence_band_eV": {"HSE06": 0.27, "DD-r²SCAN": 0.24, "r²SCAN": 0.1}, "growth_of_its_distance_from_the_valence_band_meV_per_GPa": {"HSE06": 0, "DD-r²SCAN": 0, "r²SCAN": -1}, "growth_of_its_distance_from_the_conduction_band_meV_per_GPa": {"HSE06": -18, "DD-r²SCAN": -17, "r²SCAN": -17}}, {"transition": "(+1/0)", "above_the_valence_band_eV": {"HSE06": 0.63, "DD-r²SCAN": 0.63, "r²SCAN": 0.45}, "growth_of_its_distance_from_the_valence_band_meV_per_GPa": {"HSE06": -2, "DD-r²SCAN": -2, "r²SCAN": -2}, "growth_of_its_distance_from_the_conduction_band_meV_per_GPa": {"HSE06": -15, "DD-r²SCAN": -15, "r²SCAN": -15}}], "agreement_of_the_methods": "Each of the defect's volumes and slopes has 3 methods. Of the 22 that aren't close to zero, they agree on every sign, and their range is a median 6% of the largest size.", "series_in_HSE06": {"hydrostatic_pressure": {"volume_change_%": [-1.5, 0.0, 1.5], "pressure_GPa": [1.52, 0.0, -1.42], "band_gap_eV": [1.109, 1.136, 1.162], "charge_+2": {"change_in_formation_energy_meV": [104, 0, -102], "the_same_at_the_conduction_band_meV": [50, 0, -50], "mean_distance_from_Te_to_its_3_nearest_Si_Å": [2.563, 2.575, 2.587], "mean_distance_from_Pt_to_its_3_nearest_Si_Å": [2.326, 2.334, 2.343]}, "charge_+1": {"change_in_formation_energy_meV": [104, 0, -102], "the_same_at_the_conduction_band_meV": [77, 0, -76], "mean_distance_from_Pt_to_its_3_nearest_Si_Å": [2.312, 2.32, 2.328], "mean_distance_from_Te_to_its_3_nearest_Si_Å": [2.554, 2.566, 2.579]}, "charge_0": {"change_in_formation_energy_meV": [100, 0, -98], "mean_distance_from_Pt_to_its_3_nearest_Si_Å": [2.291, 2.298, 2.306], "mean_distance_from_Te_to_its_3_nearest_Si_Å": [2.551, 2.564, 2.576]}, "(+2/+1)_above_the_valence_band_eV": [0.267, 0.268, 0.268], "(+1/0)_above_the_valence_band_eV": [0.623, 0.627, 0.63]}, "biaxial_strain_on_(0 0 1)_unless_another_is_named": {"strain_%": [-2.0, -1.0, 0.0, 1.0, 2.0], "stress_GPa": [-3.92, -1.9, 0.0, 1.8, 3.49], "volume_change_per_unit_strain": 1.26, "band_gap_eV": [0.89, 1.015, 1.136, 0.965, 0.799], "rise_of_the_valence_top_beyond_its_mean_slope_meV": [97, 46, 0, 86, 169], "what_spin–orbit_coupling_would_add_to_that_rise_meV": [0, 0, 0, -14, -16], "charge_+2": {"change_in_formation_energy_meV": [287, 159, 0, 68, 103], "the_same_at_the_conduction_band_meV": [-205, -83, 0, -274, -571], "mean_distance_from_Te_to_its_3_nearest_Si_Å": [2.558, 2.566, 2.575, 2.586, 2.598], "mean_distance_from_Pt_to_its_3_nearest_Si_Å": [2.322, 2.328, 2.334, 2.342, 2.351]}, "charge_+1": {"plane": ["(0 1 0)", "(0 1 0)", null, "(0 0 1)", "(0 0 1)"], "change_in_formation_energy_meV": [129, 76, 0, -61, -145], "the_same_at_the_conduction_band_meV": [-117, -45, 0, -232, -482], "mean_distance_from_Pt_to_its_3_nearest_Si_Å": [2.308, 2.314, 2.32, 2.327, 2.335], "mean_distance_from_Te_to_its_3_nearest_Si_Å": [2.547, 2.557, 2.566, 2.577, 2.589]}, "charge_0": {"plane": ["(0 0 1)", "(0 0 1)", null, "(1 0 0)", "(1 0 0)"], "change_in_formation_energy_meV": [-8, 9, 0, -186, -386], "mean_distance_from_Pt_to_its_3_nearest_Si_Å": [2.287, 2.293, 2.298, 2.305, 2.312], "mean_distance_from_Te_to_its_3_nearest_Si_Å": [2.542, 2.552, 2.564, 2.574, 2.586]}, "(+2/+1)_above_the_valence_band_eV": [0.11, 0.185, 0.268, 0.138, 0.02], "(+1/0)_above_the_valence_band_eV": [0.49, 0.56, 0.627, 0.502, 0.386]}, "uniaxial_stress_along_[1 1 0]_unless_another_is_named": {"strain_%": [-1.0, 0.0, 1.0], "stress_GPa": [-1.76, 0.0, 1.7], "volume_change_per_unit_strain": 0.59, "band_gap_eV": [1.027, 1.136, 1.048], "rise_of_the_valence_top_beyond_its_mean_slope_meV": [74, 0, 40], "what_spin–orbit_coupling_would_add_to_that_rise_meV": [-13, 0, -5], "charge_+2": {"direction": ["[1 1 0]", null, "[1 -1 0]"], "change_in_formation_energy_meV": [124, 0, -30], "the_same_at_the_conduction_band_meV": [-94, 0, -206], "mean_distance_from_Te_to_its_3_nearest_Si_Å": [2.568, 2.575, 2.578], "mean_distance_from_Pt_to_its_3_nearest_Si_Å": [2.33, 2.334, 2.336]}, "charge_+1": {"direction": ["[1 0 -1]", null, "[1 0 1]"], "change_in_formation_energy_meV": [20, 0, -53], "the_same_at_the_conduction_band_meV": [-89, 0, -141], "mean_distance_from_Pt_to_its_3_nearest_Si_Å": [2.316, 2.32, 2.322], "mean_distance_from_Te_to_its_3_nearest_Si_Å": [2.56, 2.566, 2.57]}, "charge_0": {"direction": ["[1 -1 0]", null, "[0 1 -1]"], "change_in_formation_energy_meV": [-78, 0, -110], "mean_distance_from_Pt_to_its_3_nearest_Si_Å": [2.296, 2.298, 2.302], "mean_distance_from_Te_to_its_3_nearest_Si_Å": [2.556, 2.564, 2.57]}, "(+2/+1)_above_the_valence_band_eV": [0.163, 0.268, 0.245], "(+1/0)_above_the_valence_band_eV": [0.529, 0.627, 0.57]}}, "run_times": ["HSE06 relaxation and search for lower states of the perfect supercell, in the DFT code (256 atoms): 30 s on one H200.", "HSE06 relaxation and search for lower states, in the DFT code, 4 runs (256 atoms): 46 to 81 s each on one H100.", "HSE06 relaxations and searches for lower states under strain of the perfect supercell, in the DFT code, 3 runs (256 atoms): 59 to 105 s each on one H100.", "HSE06 relaxations and searches for lower states under strain of the perfect supercell, in the DFT code, 6 runs (256 atoms): 56 to 110 s each on one H200.", "HSE06 relaxations and searches for lower states under strain, in the DFT code, 3 runs (256 atoms): 319 to 385 s each on one H100.", "r²SCAN relaxation and search for lower states of the perfect supercell, in the DFT code (256 atoms): 229 s on 16 vCPUs (AMD EPYC).", "r²SCAN relaxation, in the DFT code (256 atoms): 697 s on 8 vCPUs (AMD EPYC 9755).", "r²SCAN relaxation, in the DFT code (256 atoms): 368 s on 16 vCPUs (AMD EPYC 9755).", "HSE06 relaxation, in the DFT code, 2 runs (256 atoms): 21 to 35 s each on one H100.", "DD-r²SCAN relaxation and search for lower states of the perfect supercell, in the DFT code (256 atoms): 62 s on one H200.", "DD-r²SCAN relaxation and search for lower states, in the DFT code, 3 runs (256 atoms): 77 to 107 s each on one H100.", "r²SCAN relaxation and search for lower states, in the DFT code, 3 runs (256 atoms): 865 to 1,208 s each on 16 vCPUs (Intel Xeon Platinum 8259CL, Intel Xeon Platinum 8488C)."]}